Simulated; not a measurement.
{"material": "amorphous Si₄₅La₃₂Y₁₂Al₁₁ oxide", "family": "silicate, aluminate and oxynitride glasses", "design": {"Al": 11, "Mg": 0, "Sr": 0, "La": 32, "Y": 12, "Sc": 0, "Ta": 0, "Ti": 0, "nitrogen": 0}, "nominal_atomic_percent": {"Si": 16.51, "La": 11.74, "Y": 4.4, "Al": 4.04, "O": 63.3}, "method": "One small cell of this glass, which a learned potential quenched from the melt. r²SCAN in the DFT code relaxed the atoms without spin, in a cell whose volume the potential had set, and HSE06 was run on the result. A gap lies between a cell's highest filled and lowest empty levels at Γ, so tail and defect states count. The formation energy is from the elements' crystals and O₂ and N₂ molecules, with no correction. The quench is many orders of magnitude faster than any real melt's, and the glass has no hydrogen or pores, so a deposited film may be denser or lighter. This composition may crystallise or unmix when it is really melted.", "check_against_measurements": "None of these values has been checked against measurements.", "atoms_in_the_cell": {"Al": 3, "La": 10, "O": 50, "Si": 13, "Y": 3}, "shows_crystalline_order": false, "formation_energy_ev_per_atom": -3.349, "r2scan_gap_ev": 4.123, "hse06_gap_ev": 5.489, "relaxation": {"converged": true, "steps": 7, "energy_change_ev": -0.113, "largest_force_left_ev_per_angstrom": 0.031}, "structure_from_the_learned_potential": {"cubic_cell_side_angstrom": 10.45, "positions_angstrom": {"Al": [[2.368, 7.703, 10.286], [10.153, 7.015, 4.778], [0.117, 7.375, 1.876]], "La": [[8.039, 2.265, 2.129], [1.529, 6.19, 7.499], [2.685, 4.83, 1.198], [10.133, 2.543, 9.217], [6.872, 8.831, 3.559], [2.006, 9.563, 3.412], [4.545, 2.527, 4.245], [1.379, 9.926, 7.322], [5.683, 7.068, 9.237], [7.598, 4.564, 5.552]], "O": [[4.335, 8.559, 2.935], [4.757, 0.293, 1.383], [7.953, 6.202, 7.255], [8.538, 7.629, 4.625], [0.784, 7.476, 3.508], [5.687, 8.387, 0.674], [6.523, 1.269, 3.897], [0.124, 7.654, 6.361], [4.209, 2.022, 9.706], [7.777, 10.173, 5.577], [8.819, 4.075, 0.847], [10.293, 1.826, 6.986], [3.468, 3.337, 7.526], [6.716, 2.21, 6.323], [2.015, 3.674, 9.692], [8.645, 9.334, 0.101], [6.277, 2.322, 0.575], [4.336, 5.212, 2.967], [1.155, 4.542, 2.814], [6.293, 6.386, 4.035], [2.835, 8.508, 5.419], [8.875, 2.091, 4.782], [3.63, 6.486, 10.123], [0.986, 2.947, 4.854], [1.235, 6.734, 0.747], [7.959, 6.022, 9.795], [3.811, 10.141, 7.255], [6.639, 3.893, 3.423], [8.994, 6.654, 1.752], [6.611, 5.574, 1.41], [7.941, 1.024, 9.107], [0.637, 0.361, 4.926], [1.786, 8.102, 8.714], [1.835, 1.366, 8.682], [9.554, 9.64, 8.118], [10.199, 5.164, 8.57], [10.036, 5.216, 4.925], [7.114, 8.905, 8.457], [0.222, 9.159, 1.678], [3.871, 0.322, 4.682], [3.916, 2.668, 1.894], [8.419, 10.349, 2.472], [3.95, 6.144, 7.17], [5.613, 4.552, 8.415], [5.115, 4.424, 5.738], [5.386, 8.565, 5.547], [2.955, 9.029, 0.811], [9.917, 1.182, 0.804], [8.145, 3.768, 8.215], [2.194, 5.329, 5.194]], "Si": [[8.203, 5.549, 0.917], [9.46, 10.136, 1.251], [4.113, 9.566, 5.799], [4.764, 1.812, 0.829], [8.61, 5.308, 8.461], [1.014, 4.524, 4.399], [4.47, 9.115, 1.398], [5.958, 5.293, 2.883], [7.453, 1.24, 5.237], [10.438, 1.773, 5.403], [8.26, 9.888, 9.081], [2.865, 2.56, 8.887], [4.509, 4.614, 7.244]], "Y": [[4.113, 6.667, 4.856], [6.415, 2.451, 8.617], [8.41, 8.39, 6.678]]}}, "structure_relaxed_by_dft": {"cubic_cell_side_angstrom": 10.45, "positions_angstrom": {"Al": [[2.365, 7.708, 10.287], [10.166, 7.03, 4.768], [0.123, 7.369, 1.858]], "La": [[8.054, 2.241, 2.123], [1.503, 6.143, 7.541], [2.726, 4.832, 1.177], [10.13, 2.543, 9.201], [6.886, 8.839, 3.567], [2.015, 9.577, 3.409], [4.563, 2.503, 4.268], [1.408, 9.901, 7.323], [5.65, 7.125, 9.2], [7.632, 4.564, 5.564]], "O": [[4.336, 8.57, 2.929], [4.756, 0.286, 1.41], [7.958, 6.204, 7.265], [8.558, 7.656, 4.625], [0.804, 7.465, 3.488], [5.678, 8.403, 0.65], [6.518, 1.209, 3.889], [0.148, 7.642, 6.358], [4.185, 2.024, 9.717], [7.809, 10.189, 5.592], [8.81, 4.085, 0.853], [10.246, 1.866, 6.976], [3.506, 3.294, 7.5], [6.693, 2.207, 6.29], [2.027, 3.721, 9.625], [8.623, 9.364, 0.099], [6.273, 2.284, 0.558], [4.348, 5.231, 2.967], [1.185, 4.532, 2.798], [6.305, 6.374, 4.068], [2.831, 8.52, 5.422], [8.86, 2.098, 4.751], [3.656, 6.516, 10.136], [0.954, 2.95, 4.841], [1.247, 6.715, 0.74], [7.919, 6.041, 9.804], [3.854, 10.072, 7.301], [6.643, 3.885, 3.433], [8.987, 6.665, 1.758], [6.608, 5.592, 1.452], [7.985, 1.061, 9.087], [0.61, 0.36, 4.934], [1.796, 8.075, 8.7], [1.829, 1.38, 8.657], [9.578, 9.665, 8.127], [10.148, 5.135, 8.593], [10.025, 5.223, 4.875], [7.114, 8.963, 8.441], [0.231, 9.153, 1.653], [3.855, 0.346, 4.746], [3.928, 2.664, 1.907], [8.436, 10.337, 2.481], [3.938, 6.126, 7.196], [5.595, 4.537, 8.434], [5.111, 4.436, 5.741], [5.391, 8.56, 5.542], [2.944, 9.041, 0.811], [9.912, 1.186, 0.812], [8.102, 3.761, 8.209], [2.18, 5.319, 5.2]], "Si": [[8.182, 5.56, 0.921], [9.465, 10.132, 1.248], [4.118, 9.55, 5.824], [4.758, 1.797, 0.835], [8.561, 5.299, 8.485], [1.014, 4.524, 4.376], [4.459, 9.109, 1.389], [5.964, 5.289, 2.914], [7.457, 1.236, 5.227], [10.418, 1.774, 5.4], [8.275, 9.915, 9.071], [2.863, 2.567, 8.866], [4.517, 4.605, 7.249]], "Y": [[4.108, 6.65, 4.863], [6.39, 2.412, 8.619], [8.445, 8.404, 6.697]]}}, "run_times": ["a learned potential's quench at 7 K/ps in LAMMPS, 4 melts to a run, 4 runs (398 to 403 atoms): 2,871 to 3,897 s each on 4 vCPUs (AMD EPYC).", "a learned potential's quench of 6 small cells in LAMMPS (79 atoms): 183 s on 4 vCPUs (AMD EPYC).", "r²SCAN relaxation, 6 runs (79 atoms): 51 to 98 s each on 16 vCPUs (Intel Xeon).", "r²SCAN single point, 6 runs (79 atoms): 8 to 21 s each on 16 vCPUs (Intel Xeon).", "HSE06 single point, 6 runs (79 atoms): 19 to 41 s each on 16 vCPUs (Intel Xeon)."]}